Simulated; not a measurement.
{"series": "Clusters of 3 atoms on Si(111), with one H on each top Si atom", "what_changes": "the metal", "about": "These values are gathered from the members' own records, and the series may have further members that aren't given here. A pair of members is compared in the methods that have both. The methods disagree on it if two put it in opposite orders, each by more than any stated margin, and it's otherwise too close to tell if one is within that margin. Signs are counted likewise. A percentage is null where the mean size is within the margin. Agreement between methods doesn't show that they're right.", "quantities": [{"quantity": "heaped less flat, for the whole cluster (positive if flat is lower), in eV", "methods_and_checks": ["Slab DFT in our DFT code, on the lowest flat and heaped clusters that a search with learned potentials and DFT found. Each semilocal method relaxed those, and any hybrid's or VASP's values are single points. A positive binding is a gain. One that breaks or much stretches a bond of the slab counts as reacted, and is used only where no other was found, or where most clusters react. A cluster is heaped if an atom sits on top of others, or stands over 1.2 Å above one and clearly further from the slab, so an upright one counts. Any other is called flat, and can be tilted, puckered or even three-dimensional. Either may be a saddle. This method missed our own marks against measurements. In r²SCAN+rVV10, dimers' binding on metals had a median error of 47% (0.09 eV; always guessing the measured median gives 34%), too strong in 6 of 14, with the right sign in 10 of 11 changes over 0.1 eV. Lone atoms' binding, nearly all on metals, had a median error of 26% (0.53 eV; always guessing the measured median gives 15%), too strong in 21 of 26, with the right sign in 48 of 62 changes over 0.1 eV. Whether the flat cluster of six is the lower gave the observed wetting in 50 of 59 pairs, and wrongly said 'wets' in 9 and 'does not wet' in 0, while guessing that metals alone are wetted gets 50. No nitride, silica or passivated face was among these. The search can miss a form's lowest cluster, and the slab, its mesh or a sheet's cell can be too small. A search of twice the effort from another seed, on 25 random pairs whose surface mostly stays intact, ended over 0.1 eV lower for 8 of 129 structures and as much higher for 1 (by at most 1.2 eV, or 11% of that one's binding against free atoms). It found 6 forms that the first hadn't, and missed 3. With a denser mesh (and a metal one layer thicker) or a wider sheet, the binding per atom of 12 clusters of four against free atoms moved by at most 0.09 eV (2%). Heaped less flat moved by at most 0.11 eV (10% of its mean size), but for one case whose new search missed the lowest heap, by 2.0 eV."], "members": [{"member": "Ag", "note": "Its flat form's atoms differ in height by 1.1 Å, so that form isn't a level layer.", "r²SCAN+rVV10": -0.39, "PBEsol": -0.54, "rev-vdW-DF2": -0.24}, {"member": "Al", "note": "Its flat form's atoms differ in height by 0.9 Å, so that form isn't a level layer. A reacted structure lies 2.3 eV lower in r²SCAN+rVV10. Its own record lists doubts.", "r²SCAN+rVV10": -0.13, "PBEsol": 0.31, "rev-vdW-DF2": 0.08}, {"member": "Bi", "note": "Its own record lists doubts.", "r²SCAN+rVV10": 0.03, "PBEsol": 0.04, "rev-vdW-DF2": 0.04}, {"member": "Cu", "note": "A reacted structure lies 1.2 eV lower in r²SCAN+rVV10. Its own record lists doubts.", "r²SCAN+rVV10": -0.09, "PBEsol": -0.17, "rev-vdW-DF2": 0.05}, {"member": "In", "note": "A reacted structure lies 0.8 eV lower in r²SCAN+rVV10. Its own record lists doubts.", "r²SCAN+rVV10": 0.05, "PBEsol": 0.36, "rev-vdW-DF2": 0.11}, {"member": "Mg", "note": "Its own record lists doubts.", "r²SCAN+rVV10": 0.31, "rev-vdW-DF2": 0.28}, {"member": "Sb", "note": "A reacted structure lies 0.9 eV lower in r²SCAN+rVV10. Its own record lists doubts.", "r²SCAN+rVV10": 0.04, "PBEsol": 0.05, "rev-vdW-DF2": 0.04}, {"member": "Sn", "note": "A reacted structure lies 1.0 eV lower in r²SCAN+rVV10. In PBEsol its lone adatom is another, from a wider search. Its own record lists doubts.", "r²SCAN+rVV10": -0.25, "rev-vdW-DF2": -0.39}], "agreement": {"margin": 0.05, "all methods": {"on_each_member's_sign": {"agree": 3, "disagree": 1, "too_close_to_tell": 4}, "on_each_pair's_order": {"agree": 18, "disagree": 3, "too_close_to_tell": 7}}, "rev-vdW-DF2 against r²SCAN+rVV10": {"on_each_member's_sign": {"agree": 3, "disagree": 1, "too_close_to_tell": 4}, "on_each_pair's_order": {"agree": 18, "disagree": 1, "too_close_to_tell": 9}, "mean_difference": 0.05, "mean_absolute_difference_as_percent_of_the_mean_size": 57.4, "mean_absolute_difference_in_changes_between_members_as_percent_of_their_mean_size": 54.3}, "PBEsol against r²SCAN+rVV10": {"on_each_member's_sign": {"agree": 2, "disagree": 1, "too_close_to_tell": 3}, "on_each_pair's_order": {"agree": 8, "disagree": 2, "too_close_to_tell": 5}, "mean_difference": 0.09, "mean_absolute_difference_as_percent_of_the_mean_size": 137.0, "mean_absolute_difference_in_changes_between_members_as_percent_of_their_mean_size": 145.6}}}, {"quantity": "binding per atom, against lone adatoms, in eV"}, {"quantity": "energy per atom over the bulk metal, in eV", "methods_and_checks": ["Slab DFT in our DFT code, on the lowest flat and heaped clusters that a search with learned potentials and DFT found. Each semilocal method relaxed those, and any hybrid's or VASP's values are single points. A positive binding is a gain. One that breaks or much stretches a bond of the slab counts as reacted, and is used only where no other was found, or where most clusters react. A cluster is heaped if an atom sits on top of others, or stands over 1.2 Å above one and clearly further from the slab, so an upright one counts. Any other is called flat, and can be tilted, puckered or even three-dimensional. Either may be a saddle. This method missed our own marks against measurements. In r²SCAN+rVV10, dimers' binding on metals had a median error of 47% (0.09 eV; always guessing the measured median gives 34%), too strong in 6 of 14, with the right sign in 10 of 11 changes over 0.1 eV. Lone atoms' binding, nearly all on metals, had a median error of 26% (0.53 eV; always guessing the measured median gives 15%), too strong in 21 of 26, with the right sign in 48 of 62 changes over 0.1 eV. Whether the flat cluster of six is the lower gave the observed wetting in 50 of 59 pairs, and wrongly said 'wets' in 9 and 'does not wet' in 0, while guessing that metals alone are wetted gets 50. No nitride, silica or passivated face was among these. The search can miss a form's lowest cluster, and the slab, its mesh or a sheet's cell can be too small. A search of twice the effort from another seed, on 25 random pairs whose surface mostly stays intact, ended over 0.1 eV lower for 8 of 129 structures and as much higher for 1 (by at most 1.2 eV, or 11% of that one's binding against free atoms). It found 6 forms that the first hadn't, and missed 3. With a denser mesh (and a metal one layer thicker) or a wider sheet, the binding per atom of 12 clusters of four against free atoms moved by at most 0.09 eV (2%). Heaped less flat moved by at most 0.11 eV (10% of its mean size), but for one case whose new search missed the lowest heap, by 2.0 eV."], "members": [{"member": "Ag", "note": "Its flat form's atoms differ in height by 1.1 Å, so that form isn't a level layer.", "r²SCAN+rVV10": 1.73, "PBEsol": 1.51, "rev-vdW-DF2": 1.51}, {"member": "Al", "note": "Its flat form's atoms differ in height by 0.9 Å, so that form isn't a level layer. A reacted structure lies 2.3 eV lower in r²SCAN+rVV10. Its own record lists doubts.", "r²SCAN+rVV10": 2.17, "PBEsol": 1.92, "rev-vdW-DF2": 1.87}, {"member": "Au", "note": "The surface reacts, and a lower structure may well have been missed.", "r²SCAN+rVV10": 1.2, "PBEsol": 0.96, "rev-vdW-DF2": 1.05}, {"member": "Co", "note": "The cluster that the energies use lies wholly beneath the slab's top layer, so they say nothing of how the metal binds to this surface or wets it. The surface reacts, and a lower structure may well have been missed.", "r²SCAN+rVV10": 1.28, "PBEsol": 0.73, "rev-vdW-DF2": 1.02}, {"member": "Cu", "note": "A reacted structure lies 1.2 eV lower in r²SCAN+rVV10. Its own record lists doubts.", "r²SCAN+rVV10": 1.81, "PBEsol": 1.58, "rev-vdW-DF2": 1.64}, {"member": "Fe", "note": "The cluster that the energies use lies wholly beneath the slab's top layer, so they say nothing of how the metal binds to this surface or wets it. The surface reacts, and a lower structure may well have been missed.", "r²SCAN+rVV10": 1.55, "PBEsol": 0.98, "rev-vdW-DF2": 1.43}, {"member": "Ir", "note": "The surface reacts, and a lower structure may well have been missed.", "r²SCAN+rVV10": 0.91, "PBEsol": 0.7, "rev-vdW-DF2": 0.88}, {"member": "Mg", "note": "Its own record lists doubts.", "r²SCAN+rVV10": 1.43, "PBEsol": 1.26, "rev-vdW-DF2": 1.07}, {"member": "Mo", "note": "The surface reacts, and a lower structure may well have been missed.", "r²SCAN+rVV10": 2.44, "PBEsol": 2.28, "rev-vdW-DF2": 2.34}, {"member": "Nb", "note": "The surface reacts, and a lower structure may well have been missed.", "r²SCAN+rVV10": 1.6, "PBEsol": 1.46, "rev-vdW-DF2": 1.6}, {"member": "Ni", "note": "The cluster that the energies use lies wholly beneath the slab's top layer, so they say nothing of how the metal binds to this surface or wets it. The surface reacts, and a lower structure may well have been missed.", "r²SCAN+rVV10": 0.67, "PBEsol": 0.33, "rev-vdW-DF2": 0.63}, {"member": "Pd", "note": "The surface reacts, and a lower structure may well have been missed.", "r²SCAN+rVV10": 0.74, "PBEsol": 0.43, "rev-vdW-DF2": 0.75}, {"member": "Pt", "note": "The surface reacts, and a lower structure may well have been missed.", "r²SCAN+rVV10": 0.73, "PBEsol": 0.49, "rev-vdW-DF2": 0.76}, {"member": "Re", "note": "The cluster that the energies use lies wholly beneath the slab's top layer, so they say nothing of how the metal binds to this surface or wets it. In PBEsol and rev-vdW-DF2 a structure is from another search. The surface reacts, and a lower structure may well have been missed.", "r²SCAN+rVV10": 2.37, "PBEsol": 1.9, "rev-vdW-DF2": 2.42}, {"member": "Rh", "note": "The cluster that the energies use lies wholly beneath the slab's top layer, so they say nothing of how the metal binds to this surface or wets it. The surface reacts, and a lower structure may well have been missed.", "r²SCAN+rVV10": 0.53, "PBEsol": 0.2, "rev-vdW-DF2": 0.59}, {"member": "Ru", "note": "The cluster that the energies use lies wholly beneath the slab's top layer, so they say nothing of how the metal binds to this surface or wets it. The surface reacts, and a lower structure may well have been missed.", "r²SCAN+rVV10": 1.19, "PBEsol": 0.81, "rev-vdW-DF2": 1.3}, {"member": "Ta", "note": "The surface reacts, and a lower structure may well have been missed.", "r²SCAN+rVV10": 2.1, "PBEsol": 1.87, "rev-vdW-DF2": 2.02}, {"member": "Ti", "note": "In PBEsol and rev-vdW-DF2 its lone adatom is another, from a wider search. The surface reacts, and a lower structure may well have been missed.", "r²SCAN+rVV10": 0.89, "PBEsol": 0.82, "rev-vdW-DF2": 0.91}, {"member": "W", "note": "The surface reacts, and a lower structure may well have been missed.", "r²SCAN+rVV10": 2.88, "PBEsol": 2.64, "rev-vdW-DF2": 2.7}, {"member": "Zn", "note": "Its own record lists doubts.", "r²SCAN+rVV10": 1.36, "PBEsol": 1.26, "rev-vdW-DF2": 0.91}], "agreement": {"margin": 0.04, "all methods": {"on_each_member's_sign": {"agree": 20, "disagree": 0}, "on_each_pair's_order": {"agree": 164, "disagree": 13, "too_close_to_tell": 13}}, "PBEsol against r²SCAN+rVV10": {"on_each_member's_sign": {"agree": 20, "disagree": 0}, "on_each_pair's_order": {"agree": 176, "disagree": 5, "too_close_to_tell": 9}, "mean_difference": -0.273, "mean_absolute_difference_as_percent_of_the_mean_size": 18.4, "mean_absolute_difference_in_changes_between_members_as_percent_of_their_mean_size": 19.6}, "rev-vdW-DF2 against r²SCAN+rVV10": {"on_each_member's_sign": {"agree": 20, "disagree": 0}, "on_each_pair's_order": {"agree": 173, "disagree": 8, "too_close_to_tell": 9}, "mean_difference": -0.109, "mean_absolute_difference_as_percent_of_the_mean_size": 9.3, "mean_absolute_difference_in_changes_between_members_as_percent_of_their_mean_size": 22.7}}}]}